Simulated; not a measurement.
{"formula": "KHfPS5", "space_group": "C2/m", "property": "effective masses", "method": {"name": "r²SCAN+rVV10 without spin–orbit coupling or phonons, as the bare bands' conductivity masses, averaged over each edge's carriers at 300 K", "program": "The DFT code and BoltzTraP2 26.3.1", "known_error": "We have no test on bands as narrow as its holes', whose masses depend strongly on the functional, and whose real carriers often hop as small polarons, while in our tests the electrons' masses of 12 semiconductors were 8% off HSE06's."}, "notes": ["A carrier's mass is the harmonic mean over directions.", "The distance to the next band is the least at one k-point, among the states within 0.1 eV of the edge.", "Coordinates of k are in the reciprocal axes of the conventional cell.", "The remaining notes are on the crystal's structure and ground state.", "The gap in r²SCAN+rVV10 is typically 20 to 30% too narrow, by our tests."], "values": {"electron_mass_mₑ": 1.3, "electron_masses_by_direction_mₑ": {"along b": 0.5, "at 7° from a": 4.4, "at 7° from the normal to the ab plane": 12}, "electron_density_of_states_mass_mₑ": 2.5, "effective_density_of_conduction_states_at_300_K_per_cm3": 9.6e+19, "conduction_bottom_at": "zone-boundary point k = (1, 0, 0)", "distance_to_the_next_conduction_band_eV": 0.3, "hole_mass_mₑ": 3.5, "hole_masses_by_direction_mₑ": {"along b": 2.0, "at 10° from c": 4.6, "at 10° from the normal to the bc plane": 8.1}, "hole_density_of_states_mass_mₑ": 5.6, "effective_density_of_valence_states_at_300_K_per_cm3": 3.3e+20, "valence_top_at": "near k = (0.05, 0.41, −0.5)", "distance_to_the_next_valence_band_eV": 0.02}, "structure": {"cell": {"a": 17.888, "b": 7.366, "c": 6.3, "beta": 98.43}, "sites": [["K", "4i", 0.2252, 0, 0.2259], ["Hf", "4g", 0, 0.2274, 0], ["P", "4i", 0.3642, 0, 0.7777], ["S", "4i", 0.0653, 0, 0.8207], ["S", "4i", 0.2522, 0, 0.7389], ["S", "4i", 0.4111, 0, 0.1039], ["S", "8j", 0.0904, 0.275, 0.3477]], "relaxed_in": "r²SCAN+rVV10", "starting_structure": "a guess, made by putting other elements into another crystal's structure, and relaxing or resizing it with learned potentials"}, "ground_state": {"method": "r²SCAN+rVV10", "program": "dft", "energy_above_hull_meV_per_atom": 0, "magnetic_order": "none"}, "run_times": {"this_property": ["r²SCAN+rVV10 single point with band energies, 5 runs (16 atoms, 24 k-points): from 7 s (bands at 44 k-points) to 19 s (bands at 288 k-points) on 16 vCPUs (AMD EPYC), summing to 74 s.", "r²SCAN+rVV10 single point with band energies (16 atoms, 24 k-points, bands at 1 k-point): 25 s on 4 vCPUs (Intel Xeon).", "BoltzTraP2, band interpolation and Boltzmann transport (16 atoms, 6 bands, 549 irreducible k-points): 4 s on 4 vCPUs (AMD EPYC).", "Together these used 22 vCPU-minutes."]}}